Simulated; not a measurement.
{"series": "Adsorption of InMe3 on fluorinated crystalline oxides, beyond DFT", "what_changes": "the oxide", "about": "These values are gathered from the members' own records, and the series may have further members that aren't given here. A pair of members is compared in the methods that have both. The methods disagree on it if two put it in opposite orders, each by more than any stated margin, and it's otherwise too close to tell if one is within that margin. Signs are counted likewise. A percentage is null where the mean size is within the margin. Agreement between methods doesn't show that they're right.", "quantities": [{"quantity": "adsorption energy, in eV", "methods_and_checks": ["Plane-wave PAW DFT, with one adsorbate in a periodic slab's cell. A learned potential proposed the poses, r²SCAN+rVV10 relaxed the best, and the other functionals took its lowest structure, which they relaxed again on metals and left as it was elsewhere, so another form may be lower in them. Each value is for the lowest structure found in which the adsorbate stays whole, counted from the clean slab and the free adsorbate, and is negative for binding. A member that reacted in every start, or in effect in its lowest structure, is missing. Reactions weren't searched for and no barrier was calculated, so a member with no remark on a lower product may be only metastable too. Members can also differ in their cell, as each one's coverage shows, and unlike surfaces in their slab's thickness and in how fully they're ended. The methods beyond DFT are single points on r²SCAN+rVV10's structures. The RPA takes the whole slab and PBEsol's orbitals, and rSE adds renormalised single excitations. A CCSD(T)-corrected value is RPA+rSE's on the slab, or failing that r²SCAN+rVV10's, plus CCSD(T)'s difference from it on a capped cluster."], "members": [{"member": "fluorinated α-Al₂O₃(0001), with 15.3 bridging F per nm²", "note": "0.7 per nm²; no bond to the surface; in r²SCAN+rVV10 its class is unchecked against measurements; in RPA+rSE its class is unchecked against measurements", "RPA+rSE": -0.37, "RPA": -0.28, "r²SCAN+rVV10": -0.45, "rev-vdW-DF2": -0.37, "RPBE-D3": -0.48, "HSE06-D3": -0.57, "ωB97M-V": -0.47}, {"member": "fluorinated monoclinic HfO₂(-111), with 18.3 F per nm²", "note": "0.8 per nm²; C bonded to the surface's Hf at 2.29 Å, with 1 In–C bond much stretched, with 3 Hf–F bonds of the slab opened; counted from a metastable form of the clean slab; the search also met a lower product of a reaction, at -1.41 eV in r²SCAN+rVV10; in r²SCAN+rVV10 its class is unchecked against measurements; its own record has a doubt; in RPA+rSE its class is unchecked against measurements", "RPA+rSE": -0.93, "RPA": -0.86, "rev-vdW-DF2": -0.69, "RPBE-D3": -0.44, "HSE06-D3": -1.05, "ωB97M-V": -0.99}]}]}